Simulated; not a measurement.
{"series": "Adsorption of ClF3 on wurtzite ZnO(10-10)", "what_changes": "how the surface is ended", "about": "These values are gathered from the members' own records, and the series may have further members that aren't given here. A pair of members is compared in the methods that have both. The methods disagree on it if two put it in opposite orders, each by more than any stated margin, and it's otherwise too close to tell if one is within that margin. Signs are counted likewise. A percentage is null where the mean size is within the margin. Agreement between methods doesn't show that they're right.", "quantities": [{"quantity": "adsorption energy, in eV", "methods_and_checks": ["Plane-wave PAW DFT, with one adsorbate in a periodic slab's cell. A learned potential proposed the poses, r²SCAN+rVV10 relaxed the best, and the other functionals took its lowest structure, which they relaxed again on metals and left as it was elsewhere, so another form may be lower in them. Each value is for the lowest structure found in which the adsorbate stays whole, counted from the clean slab and the free adsorbate, and is negative for binding. A member that reacted in every start, or in effect in its lowest structure, is missing. Reactions weren't searched for and no barrier was calculated, so a member with no remark on a lower product may be only metastable too. Members can also differ in their cell, as each one's coverage shows, and unlike surfaces in their slab's thickness and in how fully they're ended."], "members": [{"member": "bare wurtzite ZnO(10-10)", "note": "0.7 per nm²; Cl bonded to the surface's O at 1.89 Å; the search also met a lower product of a reaction, at -3.08 eV in r²SCAN+rVV10; its class is unchecked against measurements", "r²SCAN+rVV10": -2.15, "rev-vdW-DF2": -2.0, "RPBE-D3": -1.82, "HSE06-D3": -1.76, "ωB97M-V": -1.63}, {"member": "fluorinated wurtzite ZnO(10-10), with 11.9 F per nm²", "note": "0.7 per nm²; F bonded to the surface's Zn at 2.09 Å, reaching below the outermost atoms; counted from a metastable form of the clean slab; the search also met a lower product of a reaction, at -1.68 eV in r²SCAN+rVV10; its class is unchecked against measurements", "r²SCAN+rVV10": -0.84, "rev-vdW-DF2": -0.57, "RPBE-D3": -0.31, "HSE06-D3": -0.5, "ωB97M-V": -0.67}, {"member": "hydroxylated wurtzite ZnO(10-10), with 3.0 terminal OH, 3.0 bridging OH and 3.0 H₂O per nm²", "note": "0.7 per nm²; Cl bonded to the surface's O at 1.85 Å, hydrogen-bonded, with 1 Cl–F bond much stretched, with 1 O–H bond of the slab opened; the search also met a lower product of a reaction, at -2.67 eV in r²SCAN+rVV10; its class is unchecked against measurements; its own record has a doubt", "r²SCAN+rVV10": -1.23, "rev-vdW-DF2": -1.11, "RPBE-D3": -0.92, "HSE06-D3": -0.84, "ωB97M-V": -0.77}], "agreement": {"margin": 0.05, "all methods": {"on_each_member's_sign": {"agree": 3, "disagree": 0}, "on_each_pair's_order": {"agree": 3, "disagree": 0}}, "rev-vdW-DF2 against r²SCAN+rVV10": {"on_each_member's_sign": {"agree": 3, "disagree": 0}, "on_each_pair's_order": {"agree": 3, "disagree": 0}, "mean_difference": 0.18, "mean_absolute_difference_as_percent_of_the_mean_size": 12.8, "mean_absolute_difference_in_changes_between_members_as_percent_of_their_mean_size": 11.5}, "RPBE-D3 against r²SCAN+rVV10": {"on_each_member's_sign": {"agree": 3, "disagree": 0}, "on_each_pair's_order": {"agree": 3, "disagree": 0}, "mean_difference": 0.39, "mean_absolute_difference_as_percent_of_the_mean_size": 27.7, "mean_absolute_difference_in_changes_between_members_as_percent_of_their_mean_size": 16.8}, "HSE06-D3 against r²SCAN+rVV10": {"on_each_member's_sign": {"agree": 3, "disagree": 0}, "on_each_pair's_order": {"agree": 3, "disagree": 0}, "mean_difference": 0.373, "mean_absolute_difference_as_percent_of_the_mean_size": 26.5, "mean_absolute_difference_in_changes_between_members_as_percent_of_their_mean_size": 3.8}, "ωB97M-V against r²SCAN+rVV10": {"on_each_member's_sign": {"agree": 3, "disagree": 0}, "on_each_pair's_order": {"agree": 3, "disagree": 0}, "mean_difference": 0.383, "mean_absolute_difference_as_percent_of_the_mean_size": 27.3, "mean_absolute_difference_in_changes_between_members_as_percent_of_their_mean_size": 26.7}}}]}